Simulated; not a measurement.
{"property": "migration barrier, by several methods", "host": "GaAs", "host_structure": "zinc-blende", "defect": "interstitial Ge", "charge": 0, "unpaired_electrons": 0, "definition": "The highest point of the lowest path that was found on which the guest can travel without end in at least one direction, counted from the defect's lowest form (a form is a relaxed local minimum), at a fixed charge and spin. As for diffusion in equilibrium, the path needn't pass through that form, though a guest that starts there has to get out of it first. The guest may take a host atom's site while that atom stays beside it (within 3.3 Å for the lowest form, unless the path has a lower one, and about 4.7 Å on the way, or 0.3 Å more in the larger cell). It leaves out the energy to form the defect, and any trapping at others. That path is r²SCAN's, for travel in all three dimensions. A rough first look in r²SCAN tried the charges +4, +2 and 0, and set aside +4, for which it had no lowest form that held its carriers. This one was taken as the lowest of the rest over part of the gap. It needn't be the stable one at a given Fermi level.", "in_every_method": "The structures are r²SCAN's, in fixed supercells on the host's r²SCAN lattice, and the other methods' values are at those. A method shares the doubts of those that it builds on. There is no zero-point, thermal or spin–orbit term, and the two functionals have no added dispersion term. The values are for supercells with no spin polarisation, and a state with opposite moments on two parts of the defect can be lower.", "check_against_measurements": "The measured barriers were of guests and vacancies, mostly in silicon, all under 2.1 eV, and none of a halogen. RPA+ and CCSD(T) came no nearer than r²SCAN. The search can miss a lower form or path, which no later method would mend, and a measured barrier can include trapping or be along a harder direction.", "methods": [{"method": "r²SCAN", "program": "dft", "how": "Plane-wave PAW DFT, on the host's r²SCAN lattice, with the supercell fixed and all atoms free. Forms were relaxed from many starts and joined by climbing-image elastic bands, in r²SCAN at 420 eV, in 64 sites with 2×2×2 k-points. The search then went on from its low forms and hops in 216 sites with one mean-value k-point. In all it took 176 relaxations and 118 bands in r²SCAN. r²SCAN's barrier is from single points on the deciding structures, at 520 eV with 2×2×2 k-points. Those runs were made earlier, and aren't among the times below.", "known_error": "It missed 20 measured barriers in covalent semiconductors by 0.11 eV on average (at worst 0.75 too low).", "barrier_eV": 0.77}, {"method": "HSE06", "program": "dft", "how": "r²SCAN's value, plus the change from r²SCAN to HSE06 in self-consistent single points, in 64 sites at 520 eV with 2×2×2 k-points.", "known_error": "It missed 20 measured barriers in covalent semiconductors by 0.14 eV on average (at worst 0.76 too low).", "barrier_eV": 0.8}, {"method": "RPA+ on r²SCAN's orbitals", "program": "dft", "how": "r²SCAN's value, plus the change from r²SCAN to exact exchange with random-phase correlation and a local short-range correction, evaluated once on r²SCAN's orbitals. That is for the whole cell of 64 sites at 500 eV, without the cores' correlation, at the one k-point (½, ½, 0).", "known_error": "It missed 19 measured barriers in covalent semiconductors by 0.11 eV on average (at worst 0.78 too low). Another k-point moved its change by up to 0.24 eV in a test with a small gap, and by 0.03 or less in four others.", "barrier_eV": 0.83, "each_run_with_its_scf": ["37.1 minutes on 32 vCPUs, with 26 GiB", "38.7 minutes on 32 vCPUs, with 25 GiB"]}, {"method": "RPA+ on HSE06's orbitals", "program": "dft", "how": "HSE06's value, plus the change from HSE06 to exact exchange with random-phase correlation and a local short-range correction, evaluated once on HSE06's orbitals. That is for the whole cell of 64 sites at 500 eV, without the cores' correlation, at the one k-point (½, ½, 0).", "known_error": "It missed 20 measured barriers in covalent semiconductors by 0.11 eV on average (at worst 0.77 too low). Other k-points moved its change by up to 0.05 eV in five hops in Si and Ge.", "barrier_eV": 0.82, "each_run_with_its_scf": ["39.5 minutes on 32 vCPUs, with 32 GiB", "45.7 minutes on 32 vCPUs, with 32 GiB"]}, {"method": "CCSD(T) embedded in RPA+", "program": "dft", "how": "The value in RPA+ on HSE06's orbitals, plus the change when coupled cluster with singles, doubles and perturbative triples replaces it for a region around the defect, in the same cell and at the same k-point. It keeps about 8 to 11 virtual natural orbitals for each occupied one, with an MP2 correction for more. The rest of the crystal stays in RPA+.", "known_error": "It missed 20 measured barriers in covalent semiconductors by 0.11 eV on average (at worst 0.73 too low). A larger region or more virtual orbitals moved it by up to 0.03 eV in five simple closed-shell hops.", "why_null": "It wasn't run, since a region of whole shells, with all the nearest neighbours of the atoms that change, would have over about 48 occupied orbitals, the limit that was set for these machines' memory.", "barrier_eV": null}], "structures": {"about": "r²SCAN's places in the smaller cell, in Å, of the atoms near the change, at the minimum and then at the saddle, where like atoms are paired by nearness. The saddle needn't lie beside the minimum, so the arrows needn't show a single hop, and an atom's periodic image may be nearer to the guest than the place that is shown.", "unit_cell_ang": [[5.667, 0.0, 0.0], [0.0, 5.667, 0.0], [0.0, 0.0, 5.667]], "supercell_ang": [[0.0, -11.334, 0.0], [-11.334, 0.0, 0.0], [0.0, 0.0, -11.334]], "atoms": ["Ge 0.00 0.00 0.00 → 0.96 0.48 -1.75", "Ga -1.32 -2.51 1.49 → -1.54 -1.73 1.60", "As -0.90 -0.39 2.24 → -0.13 -0.18 0.38", "As -2.96 -3.22 -0.03 → -2.89 -3.09 0.08", "As 0.18 -3.49 3.03 → -0.03 -3.09 2.94", "Ga -1.50 1.24 -1.37 → -1.56 1.23 -1.29", "Ga 1.29 -1.68 -1.23 → 1.23 -1.88 -1.48", "As -3.09 0.12 3.06 → -2.89 -0.21 2.95", "Ga 1.46 1.30 1.43 → 1.37 1.24 1.62", "As 2.74 -0.26 -2.70 → 3.09 -0.18 -2.84", "Ga 1.37 1.16 -4.16 → 1.42 1.23 -4.27", "As -0.04 2.60 -2.77 → -0.11 2.71 -2.82", "Ga -1.47 1.38 4.47 → -1.45 1.19 4.35", "Ga 1.31 -1.63 4.25 → 1.38 -1.65 4.33", "As 0.00 2.67 2.94 → -0.05 2.66 2.97", "As 2.88 2.69 0.06 → 2.76 2.56 0.05"]}, "run_times": ["r²SCAN single point, in the DFT code, 2 runs (65 atoms): 27 to 34 s each on 16 vCPUs (AMD EPYC).", "HSE06 single point, in the DFT code, 2 runs (65 atoms): 190 to 211 s each on 16 vCPUs (AMD EPYC).", "RPA+ single point on r²SCAN's orbitals, in the DFT code, 2 runs (65 atoms): 2,230 to 2,323 s each on 32 vCPUs (AMD EPYC).", "RPA+ single point on HSE06's orbitals, in the DFT code, 2 runs (65 atoms): 2,373 to 2,744 s each on 32 vCPUs (AMD EPYC)."]}